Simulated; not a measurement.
{"formula": "K2NaSbSe4", "space_group": "I-42m", "property": "Bader charges", "method": {"name": "r²SCAN+rVV10, with Bader's analysis of the density", "program": "our DFT code", "known_error": "In our tests on over 100 crystals, our DFT code's and VASP's mean charges of an element differed by 0.01 e in the median, and by about 0.3 e at most, in perchlorates, where our DFT code's match a calculation with all the electrons."}, "notes": ["A Bader charge is not an oxidation state: in a salt it's usually smaller, and in an alloy it also counts how the atoms share the space.", "Our own script averages the atoms' charges, and gives any maximum of the density on a bond between two like atoms of a non-metal or metalloid to those atoms.", "The values leave out spin–orbit coupling.", "The remaining notes are on the crystal's structure and ground state.", "The gap in r²SCAN+rVV10 is typically 20 to 30% too narrow, by our tests."], "values": {"mean_charges_e": {"K": 0.81, "Na": 0.85, "Sb": 1.17, "Se": -0.91}, "mean_basin_volumes_Å3": {"K": 21.1, "Na": 10.6, "Sb": 21.6, "Se": 39.5}}, "structure": {"cell": {"a": 7.982, "c": 7.302}, "sites": [["K", "4c", 0, 0.5, 0], ["Na", "2a", 0, 0, 0], ["Sb", "2b", 0, 0, 0.5], ["Se", "8i", 0.1773, 0.1773, 0.2946]], "relaxed_in": "r²SCAN+rVV10", "starting_structure": "a guess, made by putting other elements into another crystal's structure, and relaxing or resizing it with learned potentials"}, "ground_state": {"method": "r²SCAN+rVV10", "program": "our DFT code", "energy_above_hull_meV_per_atom": 0, "magnetic_order": "none"}, "run_times": {"this_property": ["Our DFT code, r²SCAN+rVV10 single point with Bader charges (8 atoms, 192 k-points): 31 s on 4 vCPUs (Intel Xeon)."]}}